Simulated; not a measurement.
{"property": "segregation of a dopant, solute or vacancy to a planar fault", "host": "GaN", "host_structure": "wurtzite", "fault": "extrinsic stacking fault on (0 0 0 1)", "guest": "Ge on a site of Ga, at a charge of +1", "series": ["Guests on sites of Ga at the extrinsic stacking fault on (0 0 0 1) in wurtzite GaN"], "definition": "A segregation energy is that of the cell with the guest at a site, less that with it at the reference, 13.9 Å from the fault's middle. A negative one means that the fault binds the guest. The cell has a uniform background of opposite charge, and no free carriers. The record is for this charge alone, which needn't be the stable one. The fault is polar: in r²SCAN an electron's potential energy steps by −0.287 eV across it, as the height rises towards the cation face. So a positive guest lies 0.287 eV higher anywhere above the fault, until free carriers screen the step. Its energies are shifted to count from the crystal on the other side, with the repeated cell's own field taken out. Every method takes r²SCAN's step, so they agree more than they otherwise would.", "method": "r²SCAN, with plane waves and PAW, in a fixed periodic cell of 264 sites, in which the faults lie 29 Å apart and the guest 11.0 Å from its images. The learned potential PET-MAD, which knows no charge, relaxed 24 starts, with the guest or its neighbours pushed off each site. r²SCAN relaxed every atom, from each ideal site, shaken and without symmetry. The plane waves faded out smoothly about a cutoff of 510 eV, with Gaussian smearing of 0.01 eV, and energies are taken to zero width. The k-mesh was 2×2×1, shifted off Γ. The DFT code's search for lower electronic states ran on each final structure, and included magnetic ones. HSE06 and PBEsol repeated the main sites as single points on r²SCAN's structures, at 480 and 480 eV. The structures were scaled by 1.000 for PBEsol, which brings the pure host to that functional's own volume. There is no spin–orbit coupling, and no vibration or temperature. Neighbours are listed out to 2.37 Å, or to 1.22 times the nearest one's distance if that is more.", "known_errors": "No segregation energy has been checked against a measurement. Wider or longer cells moved ten guests' energies by 0.003 eV (3%) on average, and at most by 0.019. A search with about three times the starts, and harder shakes, changed one of 32 cases drawn at random by over 0.01 eV: an interstitial H, by 0.08. None of those guests had a lone pair.", "segregation_energy_on_the_site_nearest_the_fault's_middle_eV": {"r2SCAN": 0.099, "HSE06": 0.095, "PBEsol": 0.103}, "agreement": "The methods agree on the sign. They span 0.008, or 8% of their mean size.", "lowest_site_near_the_fault": {"height_ang": -3.57, "segregation_energy_eV": {"r2SCAN": 0.014, "HSE06": 0.006, "PBEsol": 0.02}}, "sites": [{"height_ang": -0.98, "segregation_energy_eV": {"r2SCAN": 0.099, "HSE06": 0.095, "PBEsol": 0.103}, "r2SCAN": {"without_the_guest": {"stacking": "cubic", "neighbours_ang": "3 N at 1.947, 1 N at 1.953", "bader_charge_e": 1.66}, "neighbours_ang": "4 N at 1.884", "move_off_the_site_ang": 0.0, "bader_charge_e": 2.05, "gap_on_a_mesh_that_misses_the_band_edges_eV": 2.66}}, {"height_ang": 1.62, "segregation_energy_eV": {"r2SCAN": 0.194, "HSE06": 0.199, "PBEsol": 0.192}, "r2SCAN": {"without_the_guest": {"stacking": "cubic", "neighbours_ang": "3 N at 1.947, 1 N at 1.953", "bader_charge_e": 1.66}, "neighbours_ang": "4 N at 1.883", "move_off_the_site_ang": 0.0, "bader_charge_e": 2.05, "gap_on_a_mesh_that_misses_the_band_edges_eV": 2.61}}, {"height_ang": -3.57, "segregation_energy_eV": {"r2SCAN": 0.014, "HSE06": 0.006, "PBEsol": 0.02}, "r2SCAN": {"without_the_guest": {"stacking": "cubic", "neighbours_ang": "3 N at 1.946, 1 N at 1.954", "bader_charge_e": 1.66}, "neighbours_ang": "3 N at 1.881, 1 N at 1.886", "move_off_the_site_ang": 0.0, "bader_charge_e": 2.06, "gap_on_a_mesh_that_misses_the_band_edges_eV": 2.74}}, {"height_ang": 4.21, "segregation_energy_eV": {"r2SCAN": 0.277}, "r2SCAN": {"without_the_guest": {"stacking": "hexagonal", "neighbours_ang": "4 N at 1.949", "bader_charge_e": 1.66}, "neighbours_ang": "4 N at 1.883", "move_off_the_site_ang": 0.0, "bader_charge_e": 2.06, "gap_on_a_mesh_that_misses_the_band_edges_eV": 2.6}}, {"height_ang": 11.99, "segregation_energy_eV": {"r2SCAN": 0.287}, "r2SCAN": {"without_the_guest": {"stacking": "hexagonal", "neighbours_ang": "4 N at 1.948", "bader_charge_e": 1.67}, "neighbours_ang": "4 N at 1.882", "move_off_the_site_ang": 0.0, "bader_charge_e": 2.07, "gap_on_a_mesh_that_misses_the_band_edges_eV": 2.7}}, {"height_ang": -13.94, "role": "the reference", "stands_at_eV": 0.0, "r2SCAN": {"without_the_guest": {"stacking": "hexagonal", "neighbours_ang": "4 N at 1.948", "bader_charge_e": 1.67}, "neighbours_ang": "4 N at 1.882", "move_off_the_site_ang": 0.01, "bader_charge_e": 2.07, "gap_on_a_mesh_that_misses_the_band_edges_eV": 2.77}}], "clean_fault_r2SCAN": {"energy_mJ_per_m2": 78.7, "expansion_along_the_normal_ang": 0.013, "volume_for_each_site_ang3": 11.38}, "perfect_crystal_r2SCAN": {"space_group": "P6_3mc (186)", "unstrained_cell_to_which_the_indices_refer": {"a_ang": 3.184, "b_ang": 3.184, "c_ang": 5.184, "alpha": 90.0, "beta": 90.0, "gamma": 120.0}, "bulk_modulus_at_fixed_shape_and_sites_GPa": 197, "unstrained_gap_eV": 2.37}, "structures_r2SCAN": {"about": "The atoms are those nearest the guest, in Å from it, with z along the fault's normal.", "cell_ang": [[9.551, -5.514, 0.0], [0.0, 11.029, 0.0], [0.0, 0.0, 28.526]], "at_a_height_of_-0.98_ang": ["Ge 0.000 0.000 0.000", "N -1.539 -0.888 -0.623", "N 0.000 1.777 -0.623", "N 1.539 -0.888 -0.622", "N 0.000 0.000 1.886", "Ga 1.610 0.930 2.600", "Ga 1.611 2.760 0.009", "Ga 3.196 0.015 0.009", "Ga -1.585 -2.776 0.009", "Ga 0.000 -1.860 2.600", "Ga 1.585 -2.776 0.009", "Ga -3.196 0.015 0.009", "Ga -1.610 0.930 2.600", "Ga -1.611 2.760 0.009", "Ga -1.586 -0.915 -2.624", "Ga 0.000 1.831 -2.624", "Ga 1.586 -0.915 -2.624"], "at_the_reference": ["Ge 0.000 0.000 0.000", "N -1.538 -0.888 -0.621", "N 1.538 -0.888 -0.622", "N 0.000 1.776 -0.621", "N 0.000 0.000 1.884", "Ga -1.610 -0.929 2.599", "Ga 1.610 -0.929 2.599", "Ga 0.000 1.859 2.599", "Ga 1.612 2.760 0.010", "Ga 3.196 0.016 0.010", "Ga -1.584 -2.776 0.010", "Ga 1.584 -2.776 0.010", "Ga -3.196 0.016 0.010", "Ga -1.612 2.760 0.010", "Ga -1.588 -0.917 -2.619", "Ga 1.588 -0.917 -2.619", "Ga 0.000 1.833 -2.619", "N 0.000 0.000 -3.237"]}, "run_times": ["r²SCAN relaxation of the perfect crystal, in the DFT code (4 atoms): 12 s on 8 vCPUs (AMD EPYC).", "r²SCAN relaxation of a fault, with single points of it and of the perfect crystal, in the DFT code, 2 runs (22 to 42 atoms): 70 to 102 s each on 16 vCPUs (AMD EPYC).", "a search of a guest's sites and forms on the learned potential PET-MAD (264 atoms): 108 s on 16 vCPUs (Intel Xeon).", "r²SCAN runs of the wide cell without a guest, in the DFT code, 2 runs (264 atoms): 34 to 280 s each on 16 vCPUs (AMD EPYC, Intel Xeon).", "r²SCAN relaxation and single point of a guest at one site, in the DFT code, 6 runs (264 atoms): 362 to 702 s each on 16 vCPUs (AMD EPYC, Intel Xeon).", "HSE06 single points on r²SCAN's structures, in the DFT code (264 atoms): 8,819 s on 32 vCPUs (Intel Xeon).", "PBEsol search for the perfect crystal's volume, in the DFT code (4 atoms): 4 s on 8 vCPUs (AMD EPYC).", "PBEsol single points on r²SCAN's structures, in the DFT code, 4 runs (264 atoms): 240 to 856 s each on 16 vCPUs (AMD EPYC, Intel Xeon, Intel Xeon 6975P-C)."]}